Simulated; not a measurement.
{"film": "amorphous In–Zn oxide (In:Zn = 1:1)", "defect": "an added H₂ molecule", "series": "H₂ molecules in amorphous In–Zn oxide (In:Zn = 1:1), from site to site", "method": "Plane-wave PAW DFT in our DFT code, at the one k-point (¼, ¼, ¼) and at the film's own fixed lattice. r²SCAN found the structures, with the middle of a smooth cutoff at 330 eV in the searches and then at 540 eV. HSE06, DD-PBE0 and HISS are single points at those structures, at 510 eV. DD-PBE0 has 1/ε∞ = 0.248 of exact exchange, by the film's calculated ε∞, and HISS is a double range-separated hybrid. An even number of electrons was relaxed without spin, and then tested for a lower magnetic state in r²SCAN, but in the hybrids only at saddles with a narrow gap. \"HSE06, relaxed\" is no single point, but has each structure converged again in HSE06. At each charge DFT relaxed starting structures about the site, and for a full shell that stayed there a learned potential proposed more. The lowest form at the site was taken, which needn't be the lowest in the cell. Where hops were searched, it then settled, step by step, into any lower minimum that it reaches with its electrons kept, either over less than 0.2 eV or, if that minimum is no hop away, by a way no higher than its lowest hop. Values are for the settled form unless they say otherwise. Only intact H₂ was searched, and a split pair may lie lower. Its turning is treated as a harmonic vibration, which is crude in a wide void. A hop moves an O or H by over 1.5 Å to another site, or changes what an H is bonded to. It keeps any trapped electrons at every minimum and saddle on its way, and in r²SCAN has a barrier back of at least 0.15 eV. Its barrier is r²SCAN's highest saddle over the start, with no zero-point energy or correction for images. Where it has several, those within 0.1 eV of that one were tested too, and some lower ones, as where its prefactor is large. Its rate adds the waiting time over any of them that lengthens the wait by a quarter or more in some method. An untested one may still be the slowest. A rate is along that one way, and counts no time in any minimum but the start. A hop's end may fall further. A single hop may be undone, so these aren't the activation energies of diffusion. Climbing-image nudged elastic bands (NEBs) ran towards the likeliest neighbouring minima. A saddle was sought at each hump, and any that converged was relaxed down both sides, until saddles, or NEBs with no hump, joined the two ends, or a few rounds had run. The lowest hops found are given, with each sort of end in turn. Rates are from harmonic transition-state theory with quantum modes and no thermal expansion, times Skodje and Truhlar's tunnelling factor for a parabolic barrier. A prefactor is one saddle's rate divided by exp(−barrier/kT), so it includes the zero-point energy, which the barrier leaves out. Every method's rate has r²SCAN's prefactor, in which any other mode within 15 cm⁻¹ of zero counts as 15. The modes are the whole cell's, at the lower cutoff. Structures and charges are r²SCAN's. In, Ga and Zn count as bonded to O within 2.65, 2.35 and 2.5 Å, and to H within 2.45, 2.2 and 2.25. A bond to O is broken or made if it passes that by 0.15 Å on both sides. Coordinates are in Å from the O, the vacant site, the H or the middle of two H.", "film's_making": "The film is modelled by 7 cubic, periodic and stoichiometric cells of 162 atoms, with no surface and no hydrogen of their own. A learned potential cooled each from a melt, at 10 K/ps from 1,900 to 700 K, at no pressure. 5 more of this film's cells were dropped for beginning to crystallise. r²SCAN relaxed the cells to zero pressure, though a cube keeps a shear stress of about 1 GPa, and aged them: it put a vacancy (neutral, and +2) or a proton at each O, or a hydride beside each metal atom, relaxed, undid that and relaxed again, and kept any form that was over 0.04 eV lower with no O–O or metal–metal bond. A wider search can still find lower ones. A sputtered or ALD film isn't made so, and its structure may differ.", "known_errors": "At 34 sites r²SCAN's search was repeated with twice the effort and another seed. Of their 50 lowest barriers, 37 stayed within 0.05 eV. The rest moved by a median of 24%, and three several-fold, mostly as the defect began in another form. At the full cutoff and with opposite finite differences, 12 hops' r²SCAN prefactors moved by 0.08 of a decade (root mean square; 20%), but the harmonic approximation itself wasn't tested. Converged again in cells eight times as large, in r²SCAN at the lower cutoff, 61 barriers moved by 0.10 eV (root mean square; 12% of their mean), and most where the defect rearranges the film widely. Nine more had saddles whose filled level lay over r²SCAN's conduction edge or within 0.3 eV of it, and at least four of those ionised. Even with their electrons kept at the defect, the nine fell by 25% on average (17% in HSE06 at those structures), and two by over 75%. At the same structures, 31 r²SCAN barriers differed in VASP by 0.05 eV (root mean square; 6%). Against the RPA at the same structures, 36 barriers of defects with H were on average 12% lower in r²SCAN, and 7 to 8% in HSE06 and DD-PBE0, while HISS's scattered by 12%. For 24 of bare vacancies, the root mean square difference was 5% in HSE06 and DD-PBE0, 10% in r²SCAN and 14% in HISS.", "lab_check": "We found no measured barrier or rate that is known to be this defect's, so these values are unchecked. Models of films' anneals and transistors' drift that were built on like calculations have missed their tests against measurements.", "cell": {"atoms": "In36 Zn36 O90", "side_Å": 12.81, "film's_density_g/cm³": 6.32}, "site": "cell 7, site 111, an O that was chosen beside its cell's widest void", "charges": [{"charge": "0", "start": {"hydrogen_is": "H₂", "hydrogen": [{"nearest_O_Å": 2.388, "its_metals": "In at 2.37 Å (5 O)", "other_H_Å": 0.753, "Bader_charge_e": -0.05}, {"nearest_O_Å": 2.388, "other_H_Å": 0.753, "Bader_charge_e": 0.04}]}, "search": "33 relaxations at neighbouring places, 32 NEBs and 44 saddles", "hops": [{"hop": "from H₂ to one H on metal and a hydroxyl", "saddles_on_the_way": 1, "H_moves_Å": [1.54, 0.95], "film's_change": {"furthest_move": "In by 0.18 Å"}, "saddle": {"its_unstable_mode_moves_most": "H", "hydrogen": [{"nearest_O_Å": 1.367, "next_O_Å": 2.6, "between_those_O_Å": 2.99, "nearest_O's_metals": "In at 2.12 Å (6 O), In at 2.15 Å (6 O), In at 2.26 Å (5 O)", "its_metals": "In at 2.31 Å (5 O), In at 2.44 Å (5 O)", "other_H_Å": 0.907, "Bader_charge_e": 0.32}, {"nearest_O_Å": 2.267, "its_metals": "In at 2.02 Å (5 O)", "other_H_Å": 0.907, "Bader_charge_e": -0.34}], "atoms_within_3.5_Å_of_the_moving_H_xyz": "H 0.00 0.00 0.00; H 0.19 0.47 0.75; O -0.23 -0.89 -1.01; In -0.47 2.26 0.07; In 1.15 -2.14 0.28; O -2.28 1.19 -0.37; O 2.39 -0.79 -1.07; In -2.38 -0.91 -0.98; O 1.19 2.30 -1.23; In 0.76 -0.48 -2.84; In 2.75 1.23 -0.44; O 0.49 -2.18 2.27; O -2.26 -2.19 0.69; O 2.85 0.76 1.55", "imaginary_wavenumber_cm⁻¹": 673}, "end": {"hydrogen_is": "one H on metal and a hydroxyl", "hydrogen": [{"nearest_O_Å": 0.998, "next_O_Å": 2.58, "between_those_O_Å": 2.63, "nearest_O's_metals": "In at 2.16 Å (6 O), In at 2.19 Å (6 O), In at 2.40 Å (5 O)", "other_H_Å": 1.434, "Bader_charge_e": 0.55}, {"nearest_O_Å": 2.409, "its_metals": "In at 1.83 Å (5 O)", "other_H_Å": 1.434, "Bader_charge_e": -0.44}]}, "end_over_the_start_eV": {"r²SCAN": -0.01, "HSE06": -0.1, "DD-PBE0": -0.1, "HISS": -0.08}, "barrier_eV": {"r²SCAN": 0.29, "HSE06": 0.31, "DD-PBE0": 0.31, "HISS": 0.38, "HSE06, relaxed": 0.3}, "barrier's_range_across_methods": {"eV": 0.09, "percent_of_their_mean": 28}, "zero-point_change_eV": -0.01, "rates": {"100 °C": {"prefactor_THz": 1.9, "log10_of_the_rate_per_second": {"r²SCAN": 8.3, "HSE06": 8.1, "DD-PBE0": 8.1, "HISS": 7.1, "HSE06, relaxed": 8.2}, "range_in_decades": 1.2, "H's_rate_over_D's": 2.1}, "250 °C": {"prefactor_THz": 1.2, "log10_of_the_rate_per_second": {"r²SCAN": 9.2, "HSE06": 9.1, "DD-PBE0": 9.1, "HISS": 8.4, "HSE06, relaxed": 9.1}, "range_in_decades": 0.9, "H's_rate_over_D's": 2.0}, "400 °C": {"prefactor_THz": 0.86, "log10_of_the_rate_per_second": {"r²SCAN": 9.7, "HSE06": 9.6, "DD-PBE0": 9.6, "HISS": 9.1, "HSE06, relaxed": 9.7}, "range_in_decades": 0.7, "H's_rate_over_D's": 1.9}}, "notes": ["At the end, relaxing in HSE06 led to another structure, with a move of 0.7 Å, so that has no value."]}, {"hop": "from H₂ to one H on metal and a hydroxyl", "saddles_on_the_way": 1, "H_moves_Å": [1.55, 0.62], "film's_change": {"furthest_move": "O by 0.36 Å"}, "saddle": {"its_unstable_mode_moves_most": "H", "hydrogen": [{"nearest_O_Å": 1.301, "next_O_Å": 2.72, "between_those_O_Å": 3.15, "nearest_O's_metals": "In at 2.07 Å (4 O), Zn at 2.09 Å (4 O), In at 2.21 Å (5 O)", "other_H_Å": 0.949, "Bader_charge_e": 0.38}, {"nearest_O_Å": 2.249, "its_metals": "In at 1.97 Å (5 O)", "other_H_Å": 0.949, "Bader_charge_e": -0.37}], "atoms_within_3.5_Å_of_the_moving_H_xyz": "H 0.00 0.00 0.00; H 0.78 0.07 -0.53; O -1.05 -0.09 0.76; In 0.57 1.53 -1.84; Zn 0.09 0.38 2.44; In -1.57 -2.08 0.58; In -2.34 1.30 -0.38; O -1.31 0.57 -2.31; O 1.98 -0.05 2.05; O -0.83 2.74 -0.61; O 1.45 -2.77 0.36; O 0.06 2.32 2.24; O 2.01 2.52 -0.50; Zn 0.62 3.16 0.65; O -1.24 -2.84 -1.25; Zn 2.97 1.35 0.82; O 0.78 -1.53 -2.96", "imaginary_wavenumber_cm⁻¹": 710}, "end": {"hydrogen_is": "one H on metal and a hydroxyl", "hydrogen": [{"nearest_O_Å": 1.011, "next_O_Å": 2.79, "between_those_O_Å": 3.16, "nearest_O's_metals": "In at 2.11 Å (4 O), Zn at 2.20 Å (4 O), In at 2.30 Å (5 O)", "other_H_Å": 1.439, "Bader_charge_e": 0.56}, {"nearest_O_Å": 2.449, "its_metals": "In at 1.82 Å (5 O)", "other_H_Å": 1.439, "Bader_charge_e": -0.44}]}, "end_over_the_start_eV": {"r²SCAN": 0.14, "HSE06": 0.07, "DD-PBE0": 0.07, "HISS": 0.14, "HSE06, relaxed": 0.06}, "barrier_eV": {"r²SCAN": 0.31, "HSE06": 0.34, "DD-PBE0": 0.35, "HISS": 0.47, "HSE06, relaxed": 0.34}, "barrier's_range_across_methods": {"eV": 0.16, "percent_of_their_mean": 45}, "zero-point_change_eV": -0.03, "rates": {"100 °C": {"prefactor_THz": 10.0, "log10_of_the_rate_per_second": {"r²SCAN": 8.8, "HSE06": 8.4, "DD-PBE0": 8.3, "HISS": 6.6, "HSE06, relaxed": 8.4}, "range_in_decades": 2.2, "H's_rate_over_D's": 2.4}, "250 °C": {"prefactor_THz": 5.4, "log10_of_the_rate_per_second": {"r²SCAN": 9.7, "HSE06": 9.4, "DD-PBE0": 9.4, "HISS": 8.2, "HSE06, relaxed": 9.5}, "range_in_decades": 1.6, "H's_rate_over_D's": 2.1}, "400 °C": {"prefactor_THz": 3.6, "log10_of_the_rate_per_second": {"r²SCAN": 10.2, "HSE06": 10.0, "DD-PBE0": 10.0, "HISS": 9.0, "HSE06, relaxed": 10.0}, "range_in_decades": 1.2, "H's_rate_over_D's": 2.0}}}, {"hop": "H₂ moves to another place", "saddles_on_the_way": 1, "H_moves_Å": [2.88, 2.8], "film's_change": {"furthest_move": "O by 0.39 Å"}, "saddle": {"its_unstable_mode_moves_most": "H", "hydrogen": [{"nearest_O_Å": 2.3, "its_metals": "Zn at 2.17 Å (4 O), In at 2.39 Å (5 O)", "other_H_Å": 0.748, "Bader_charge_e": -0.03}, {"nearest_O_Å": 2.264, "its_metals": "In at 2.40 Å (5 O)", "other_H_Å": 0.748, "Bader_charge_e": 0.01}], "atoms_within_3.5_Å_of_the_moving_H_xyz": "H 0.00 0.00 0.00; H -0.65 0.21 0.30; O 0.73 2.14 -0.15; In -1.48 -1.46 -1.19; O 0.65 -2.17 -0.96; Zn -1.10 -0.58 2.27; O -0.03 -0.11 -2.61; Zn 2.35 1.30 0.37; O -2.12 -1.47 0.84; In 0.30 1.87 -2.13; O 0.68 -1.61 2.43; O -1.47 1.30 2.35; Zn -0.43 2.81 1.22; O 2.82 -0.31 1.26; In 1.95 -2.30 0.75; O 3.01 0.28 -1.51; In 1.80 -1.23 -2.63", "imaginary_wavenumber_cm⁻¹": 327}, "end": {"hydrogen_is": "H₂", "hydrogen": [{"nearest_O_Å": 1.664, "other_H_Å": 0.776, "Bader_charge_e": 0.16}, {"nearest_O_Å": 2.342, "its_metals": "Zn at 2.08 Å (4 O), In at 2.34 Å (5 O)", "other_H_Å": 0.776, "Bader_charge_e": -0.2}]}, "end_over_the_start_eV": {"r²SCAN": 0.66, "HSE06": 0.64, "DD-PBE0": 0.64, "HISS": 0.64, "HSE06, relaxed": 0.63}, "barrier_eV": {"r²SCAN": 0.83, "HSE06": 0.79, "DD-PBE0": 0.79, "HISS": 0.76, "HSE06, relaxed": 0.8}, "barrier's_range_across_methods": {"eV": 0.07, "percent_of_their_mean": 9}, "zero-point_change_eV": 0.01, "rates": {"100 °C": {"prefactor_THz": 6.8, "log10_of_the_rate_per_second": {"r²SCAN": 1.6, "HSE06": 2.1, "DD-PBE0": 2.1, "HISS": 2.6, "HSE06, relaxed": 2.0}, "range_in_decades": 0.9, "H's_rate_over_D's": 1.3}, "250 °C": {"prefactor_THz": 7.9, "log10_of_the_rate_per_second": {"r²SCAN": 4.9, "HSE06": 5.2, "DD-PBE0": 5.3, "HISS": 5.6, "HSE06, relaxed": 5.2}, "range_in_decades": 0.7, "H's_rate_over_D's": 1.3}, "400 °C": {"prefactor_THz": 8.4, "log10_of_the_rate_per_second": {"r²SCAN": 6.7, "HSE06": 7.0, "DD-PBE0": 7.0, "HISS": 7.2, "HSE06, relaxed": 6.9}, "range_in_decades": 0.5, "H's_rate_over_D's": 1.3}}}]}], "note_on_the_runs": "A run of rough relaxations has up to four, with the time of all and the steps of the longest.", "run_times": ["rough r²SCAN relaxations of a search, in our DFT code, 9 runs (164 atoms): 129 to 582 s each on 8 vCPUs (AMD EPYC).", "rough r²SCAN bands, with their saddles and descents, in our DFT code, 32 runs (164 atoms): 106 to 3,176 s each on 8 vCPUs (AMD EPYC).", "r²SCAN saddle search and single point, in our DFT code, 3 runs (164 atoms): 305 to 389 s each on 8 vCPUs (AMD EPYC).", "single points in HSE06, DD-PBE0, HISS, with the search for lower states, in our DFT code, 6 runs (164 atoms): 35 to 38 s each on one H200.", "HSE06 saddle search and single point, in our DFT code, 3 runs (164 atoms): 26 to 29 s each on one H200.", "r²SCAN relaxation and single point, in our DFT code, 3 runs (164 atoms): 215 to 288 s each on 8 vCPUs (AMD EPYC).", "HSE06 relaxation and single point, in our DFT code, 3 runs (164 atoms): 21 to 22 s each on one H200.", "the whole cell's rough r²SCAN force constants, by finite differences, in our DFT code, 4 runs (164 atoms): 159 to 207 s each on one H200."]}